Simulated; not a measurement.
{"material": "C2/m As₂Te₃(100) on P6₃mc GaN(10-10)", "family": "junctions of semiconductors and insulators", "design": {"substrate": "GaN", "film": "As2Te3", "fit": 1}, "method": "One abrupt interface between two stoichiometric slabs in vacuum, at 0 K, with the film strained to the substrate. Indices are on the axes of each space group's standard setting. Each crystal was relaxed beforehand in r²SCAN+rVV10 in VASP. The learned potential PET-MAD ranked its faces and endings, and with D3 chose the arrangement, and but for magnetic metals and some other magnets set the film's thinning and inner displacements and each slab's far face, which DFT holds as they are. r²SCAN+rVV10 in our DFT code (PAW, 480 eV, dipole correction) relaxed up to 6 Å on each side of the interface, and the same atoms of each slab alone, for up to three pairs of endings. The values are those of the pair with the highest work of separation less the cost of its two cuts, which is the potential's less what the bare slabs gain in DFT. Band edges are those of the unstrained bulk crystals in HSE06, plus any spin–orbit shift from r²SCAN in VASP, lined up by the atoms' potentials in each slab's middle, and followed to the interface along any field there.", "check_against_measurements": {"summary": "The valence offsets were compared with published measurements on 103 pairs, whatever face was measured, and the conduction offsets on 40, many of them derived from measured gaps. They were 0.91 and 0.93 eV off (root mean square). Half of the valence offsets were within 0.38 eV, but 19 missed by over 1 eV, and the worst by 3.9 eV. Sorted afterwards, those with a face that is said to be made neutral by a partly filled plane, or with a warning of a field, did no better than predicting no change, and those with a gap of over 6 eV were about 1.2 eV off. The work and the dipole are unchecked. About a fifth of the library was added after this comparison: most of its magnets, ordered alloys and semimetals, every crystal of over 24 atoms, and those with Pr, Nd or a noble gas.", "properties": {"valence offset": {"bar": "missed, with a mean error in a change of 0.92 eV, against a bar of 0.35 and 1.76 for predicting no change", "least_change_taken_as_resolved": "0.95 eV"}, "conduction offset": {"bar": "missed, with a mean error in a change of 0.70 eV, against a bar of 0.35 and 1.42 for predicting no change", "least_change_taken_as_resolved": "0.95 eV"}}}, "known_limit": "Our DFT code often warns that a k-mesh, which is shifted off Γ, lacks the crystal's symmetry. For 107 bulk crystals with that warning, the HSE06 gaps were within 0.1 eV of VASP's. Its effect on the slabs is untested.", "warnings": ["Spin–orbit coupling may close or invert As₂Te₃'s gap, which these edges don't allow for, so they may be out by a few tenths of an eV.", "Nothing tests how far the two crystals would react in time, or whether this interface could be grown. Other faces, endings or oxygen contents can give very different values."], "substrate": {"formula": "GaN", "space_group": "P6_3mc", "lattice_lengths_A": [3.182, 3.182, 5.183], "face": "(10-10)", "cells_in_the_ending": 1, "outer_planes_before_relaxing": "GaN, GaN at 0.9 Å, GaN at 2.8 Å", "on_the_relaxed_bare_face": "each element's outermost atom lies at a depth of 0.0 Å for N and 0.2 Å for Ga", "hse06_gap_eV": 3.2, "r2scan_rvv10_gap_without_spin_orbit_coupling_eV": 2.32, "spin_orbit_coupling_included": true, "bare_ionisation_energy_eV": 6.54, "bare_electron_affinity_eV": 3.34}, "film": {"formula": "As2Te3", "space_group": "C2/m", "lattice_lengths_A": [14.653, 4.022, 10.022], "face": "(100)", "cells_in_the_ending": 1, "outer_planes_before_relaxing": "Te, AsTe at 1.3 Å, AsTe at 2.6 Å", "on_the_relaxed_bare_face": "each element's outermost atom lies at a depth of 0.0 Å for Te and 1.2 Å for As", "note": "The lattice lengths are the unstrained crystal's, and the bare levels the strained film's.", "hse06_gap_eV": 0.67, "r2scan_rvv10_gap_without_spin_orbit_coupling_eV": 0.57, "spin_orbit_coupling_included": true, "bare_ionisation_energy_eV": 4.91, "bare_electron_affinity_eV": 4.24}, "fit": "2 cells of As₂Te₃(100) on 5 of GaN(10-10), with [010] along [2-423], in 82.5 Å² and 220 atoms; the film is strained by +2.1% and +0.2% in the plane and −0.3% along its normal", "values": {"valence_offset_eV": 1.12, "conduction_offset_eV": -1.41, "work_of_separation_J_per_m2": 0.38, "shortest_distance_across_A": 2.59, "interface_dipole_eV": -0.51, "alignment": "straddling (type I), with the lower conduction edge in As₂Te₃ and the higher valence edge in As₂Te₃"}, "standard_errors": {}, "definitions": {"valence_offset_eV": "The film's valence edge less the substrate's.", "conduction_offset_eV": "The film's conduction edge less the substrate's.", "work_of_separation_J_per_m2": "The energy to part the interface into two relaxed slabs, with the film still strained.", "shortest_distance_across_A": "The shortest distance between an atom of the substrate and one of the film.", "interface_dipole_eV": "How far joining raises the film's levels against the substrate's, from where a common vacuum level puts them."}, "search": ["the learned potential PET-MAD, with D3's dispersion, relaxed 32 placings, and has a work of separation of 0.41 J/m² for this one", "GaN ends, before relaxing and in one cell of its face, in GaN, GaN at 0.9 Å, GaN at 2.8 Å", "As₂Te₃ ends, before relaxing and in one cell of its face, in Te, AsTe at 1.3 Å, AsTe at 2.6 Å"], "other_endings": [], "bonding": "shortest distance across 2.59 Å (Te–N, the film's atom first); contacts within 1.17 times their covalent radii and 0.7 Å of both atoms' shortest: Te–Ga 2.4 per nm² at 2.73–2.90 Å", "structure": {"cell_A": [[-6.365, 5.183, 0.0], [-3.182, -10.366, 0.0], [0.0, 0.0, 61.44]], "symbols": "Ga N Ga N Ga N Ga N Ga N Ga N Ga N Ga N Ga N Ga N Ga N Ga N Ga N Ga N Ga N Ga N Ga N Ga N Ga N Ga N Ga N Ga N Ga N Ga N Ga N Ga N Ga N Ga N Ga N Ga N Ga N Ga N Ga N Ga N Ga N Ga N Ga N Ga N Ga N Ga N Ga N Ga N Ga N Ga N Ga N Ga N Ga N Ga N Ga N Ga N Ga N Ga N Ga N Ga N Ga N Ga N Ga N Ga N Ga N Ga N Ga N Ga N Ga N Ga N Ga N Ga N Ga N Ga N Ga N Ga N Te As Te As Te Te As Te As Te Te As Te As Te Te As Te As Te Te As Te As Te Te As Te As Te Te As Te As Te Te As Te As Te Te As Te As Te Te As Te As Te Te As Te As Te Te As Te As Te Te As Te As Te Te As Te As Te Te As Te As Te Te As Te As Te", "substrate_atoms": 140, "positions_from_the_learned_potential_A": [[-3.18, -0.17, 7.16], [-3.18, -1.96, 6.9], [-4.77, -2.58, 7.7], [-4.77, -4.52, 7.77], [-4.77, -0.02, 9.67], [-4.77, -1.96, 9.62], [-6.36, -2.58, 10.53], [-6.37, -4.54, 10.54], [-3.18, -0.0, 12.38], [-3.18, -1.95, 12.38], [-4.77, -2.59, 13.3], [-4.77, -4.54, 13.3], [-4.77, -0.0, 15.13], [-4.77, -1.95, 15.13], [-6.36, -2.59, 16.05], [-6.36, -4.54, 16.05], [-3.18, -0.0, 17.89], [-3.18, -1.95, 17.89], [-4.77, -2.59, 18.81], [-4.77, -4.54, 18.81], [-4.78, 0.01, 20.65], [-4.77, -1.95, 20.65], [-6.36, -2.6, 21.51], [-6.37, -4.55, 21.57], [-3.2, 0.0, 23.41], [-3.17, -1.94, 23.41], [-4.77, -2.73, 24.03], [-4.78, -4.53, 24.31], [-6.37, -5.35, 7.16], [-6.36, -7.14, 6.9], [-4.77, 2.61, 7.7], [-4.77, 0.66, 7.77], [-7.96, -5.2, 9.67], [-4.77, 3.22, 9.62], [-6.36, 2.61, 10.53], [-6.37, 0.65, 10.54], [-6.36, -5.18, 12.38], [-6.36, -7.14, 12.38], [-4.77, 2.59, 13.3], [-4.77, 0.64, 13.3], [-7.96, -5.18, 15.13], [-4.77, 3.23, 15.13], [-6.36, 2.59, 16.05], [-6.36, 0.64, 16.05], [-6.36, -5.18, 17.89], [-6.36, -7.14, 17.89], [-4.77, 2.59, 18.81], [-4.77, 0.64, 18.81], [-7.95, -5.17, 20.65], [-4.78, 3.24, 20.64], [-6.37, 2.57, 21.53], [-6.37, 0.63, 21.55], [-6.36, -5.16, 23.49], [-6.36, -7.11, 23.39], [-4.78, 2.46, 24.1], [-4.78, 0.61, 24.21], [-6.37, 5.01, 7.16], [-6.36, 3.22, 6.9], [-1.59, -2.58, 7.7], [-1.59, -4.52, 7.77], [-1.59, -0.02, 9.67], [-1.59, -1.96, 9.62], [-3.18, -2.58, 10.53], [-3.18, -4.54, 10.54], [-6.36, 5.18, 12.38], [-6.36, 3.23, 12.38], [-1.59, -2.59, 13.3], [-1.59, -4.54, 13.3], [-1.59, -0.0, 15.13], [-1.59, -1.95, 15.13], [-3.18, -2.59, 16.05], [-3.18, -4.54, 16.05], [-6.36, 5.18, 17.89], [-6.36, 3.23, 17.89], [-1.59, -2.59, 18.81], [-1.59, -4.54, 18.81], [-1.59, 0.01, 20.64], [-1.59, -1.94, 20.64], [-3.16, -2.61, 21.53], [-3.18, -4.55, 21.58], [-9.53, -5.18, 23.42], [-6.36, 3.25, 23.38], [-1.58, -2.66, 24.25], [-1.59, -4.51, 24.33], [-3.18, -5.35, 7.16], [-3.18, -7.14, 6.9], [-4.77, -7.76, 7.7], [-1.59, 0.66, 7.77], [-4.77, -5.2, 9.67], [-4.77, -7.14, 9.62], [-6.36, -7.76, 10.53], [-3.18, 0.65, 10.54], [-3.18, -5.18, 12.38], [-3.18, -7.14, 12.38], [-4.77, -7.77, 13.3], [-1.59, 0.64, 13.3], [-4.77, -5.18, 15.13], [-4.77, -7.14, 15.13], [-3.18, 2.59, 16.05], [-3.18, 0.64, 16.05], [-3.18, -5.18, 17.89], [-3.18, -7.14, 17.89], [-4.77, -7.77, 18.81], [-1.59, 0.64, 18.81], [-4.77, -5.16, 20.66], [-4.77, -7.12, 20.64], [-3.19, 2.59, 21.51], [-3.17, 0.64, 21.54], [-3.16, -5.13, 23.52], [-3.18, -7.09, 23.43], [-4.77, -7.89, 24.03], [-1.6, 0.66, 24.24], [-6.37, -0.17, 7.16], [-6.36, -1.96, 6.9], [-7.95, -2.58, 7.7], [-7.96, -4.52, 7.77], [-7.96, -0.02, 9.67], [-7.96, -1.96, 9.62], [-3.18, -7.76, 10.53], [-3.18, -9.72, 10.54], [-6.36, -0.0, 12.38], [-6.36, -1.95, 12.38], [-7.96, -2.59, 13.3], [-7.96, -4.54, 13.3], [-7.96, -0.0, 15.13], [-7.96, -1.95, 15.13], [-3.18, -7.77, 16.05], [-3.18, -9.73, 16.05], [-6.36, -0.0, 17.89], [-6.36, -1.95, 17.89], [-7.96, -2.59, 18.81], [-7.96, -4.54, 18.81], [-1.6, -5.17, 20.65], [-7.96, -1.94, 20.65], [-3.18, -7.77, 21.51], [-3.18, -9.72, 21.55], [-6.4, 0.03, 23.47], [-6.38, -1.93, 23.42], [-7.96, -2.75, 24.05], [-7.97, -4.55, 24.31], [-2.31, -2.08, 54.54], [-3.05, 0.25, 53.34], [-2.8, -5.94, 53.17], [-3.37, -3.38, 52.03], [-3.18, -9.63, 51.76], [-6.97, 1.94, 50.99], [-6.8, -4.33, 50.73], [-4.18, -4.37, 49.6], [-0.79, -0.24, 49.45], [-4.71, -8.23, 48.25], [-7.42, 1.37, 47.25], [-1.8, -1.44, 46.05], [-4.76, -5.09, 45.88], [-2.15, -5.12, 44.77], [-5.18, 4.14, 44.51], [-2.56, -2.41, 43.71], [-5.59, -6.1, 43.45], [-2.98, -6.13, 42.35], [-5.94, 3.19, 42.17], [-3.49, -9.99, 40.97], [-3.03, -2.98, 39.97], [-3.77, -0.61, 38.77], [-3.55, -6.84, 38.6], [-4.11, -4.28, 37.49], [-0.78, -0.21, 37.23], [-1.34, -4.16, 36.44], [-4.37, -7.86, 36.18], [-4.94, -5.29, 35.07], [-1.54, -1.16, 34.89], [-2.28, 1.21, 33.7], [-1.81, -4.73, 32.69], [-2.57, -2.38, 31.49], [-5.43, -5.98, 31.5], [-2.96, -6.02, 30.22], [-5.93, 3.25, 30.12], [-3.35, -3.35, 29.16], [-3.16, -9.58, 28.92], [-3.79, -7.06, 27.74], [-6.82, 2.19, 27.89], [-1.18, -0.86, 26.4], [-5.5, 0.51, 54.54], [-6.24, 2.84, 53.34], [-5.99, -3.34, 53.17], [-6.56, -0.79, 52.03], [-6.36, -7.04, 51.76], [-3.78, -0.65, 50.99], [-3.62, -6.92, 50.73], [-7.36, -1.77, 49.6], [-3.97, 2.35, 49.45], [-7.89, -5.64, 48.25], [-4.24, -1.22, 47.25], [-4.99, 1.15, 46.05], [-7.95, -2.49, 45.88], [-5.33, -2.53, 44.77], [-1.99, 1.55, 44.51], [-5.74, 0.19, 43.71], [-8.77, -3.51, 43.45], [-6.16, -3.54, 42.35], [-2.75, 0.6, 42.17], [-6.67, -7.4, 40.97], [-6.21, -0.39, 39.97], [-6.95, 1.98, 38.77], [-6.73, -4.25, 38.6], [-7.3, -1.69, 37.49], [-3.96, 2.38, 37.23], [-4.53, -1.57, 36.44], [-7.56, -5.26, 36.18], [-8.13, -2.7, 35.07], [-4.72, 1.43, 34.89], [-5.46, 3.8, 33.7], [-4.99, -2.14, 32.69], [-5.73, 0.19, 31.44], [-8.75, -3.45, 31.29], [-6.11, -3.46, 30.22], [-2.81, 0.55, 29.89], [-6.53, -0.87, 29.16], [-6.37, -6.95, 29.05], [-6.91, -4.48, 27.78], [-3.65, -0.31, 27.55], [-4.28, 2.23, 26.78]], "relaxed_positions_A": [[-3.18, -0.17, 7.16], [-3.18, -1.96, 6.9], [-4.77, -2.58, 7.7], [-4.77, -4.52, 7.77], [-4.77, -0.02, 9.67], [-4.77, -1.96, 9.62], [-6.36, -2.58, 10.53], [-6.37, -4.54, 10.54], [-3.18, -0.0, 12.38], [-3.18, -1.95, 12.38], [-4.77, -2.59, 13.3], [-4.77, -4.54, 13.3], [-4.77, -0.0, 15.13], [-4.77, -1.95, 15.13], [-6.36, -2.59, 16.05], [-6.36, -4.54, 16.05], [-3.18, -0.0, 17.89], [-3.18, -1.95, 17.89], [-4.77, -2.59, 18.81], [-4.77, -4.54, 18.81], [-4.78, 0.01, 20.65], [-4.77, -1.95, 20.65], [-6.36, -2.61, 21.52], [-6.37, -4.55, 21.57], [-3.2, -0.01, 23.4], [-3.17, -1.94, 23.4], [-4.77, -2.73, 24.04], [-4.78, -4.53, 24.3], [-6.37, -5.35, 7.16], [-6.36, -7.14, 6.9], [-4.77, 2.61, 7.7], [-4.77, 0.66, 7.77], [-7.96, -5.2, 9.67], [-4.77, 3.22, 9.62], [-6.36, 2.61, 10.53], [-6.37, 0.65, 10.54], [-6.36, -5.18, 12.38], [-6.36, -7.14, 12.38], [-4.77, 2.59, 13.3], [-4.77, 0.64, 13.3], [-7.96, -5.18, 15.13], [-4.77, 3.23, 15.13], [-6.36, 2.59, 16.05], [-6.36, 0.64, 16.05], [-6.36, -5.18, 17.89], [-6.36, -7.14, 17.89], [-4.77, 2.59, 18.81], [-4.77, 0.64, 18.81], [-7.95, -5.18, 20.65], [-4.78, 3.23, 20.64], [-6.37, 2.56, 21.54], [-6.37, 0.63, 21.55], [-6.36, -5.17, 23.49], [-6.36, -7.12, 23.39], [-4.77, 2.44, 24.11], [-4.77, 0.59, 24.21], [-6.37, 5.01, 7.16], [-6.36, 3.22, 6.9], [-1.59, -2.58, 7.7], [-1.59, -4.52, 7.77], [-1.59, -0.02, 9.67], [-1.59, -1.96, 9.62], [-3.18, -2.58, 10.53], [-3.18, -4.54, 10.54], [-6.36, 5.18, 12.38], [-6.36, 3.23, 12.38], [-1.59, -2.59, 13.3], [-1.59, -4.54, 13.3], [-1.59, -0.0, 15.13], [-1.59, -1.95, 15.13], [-3.18, -2.59, 16.05], [-3.18, -4.54, 16.05], [-6.36, 5.18, 17.89], [-6.36, 3.23, 17.89], [-1.59, -2.59, 18.81], [-1.59, -4.54, 18.81], [-1.59, 0.0, 20.64], [-1.59, -1.95, 20.64], [-3.16, -2.62, 21.53], [-3.18, -4.56, 21.57], [-9.52, -5.18, 23.42], [-6.35, 3.24, 23.39], [-1.58, -2.67, 24.23], [-1.58, -4.51, 24.33], [-3.18, -5.35, 7.16], [-3.18, -7.14, 6.9], [-4.77, -7.76, 7.7], [-1.59, 0.66, 7.77], [-4.77, -5.2, 9.67], [-4.77, -7.14, 9.62], [-6.36, -7.76, 10.53], [-3.18, 0.65, 10.54], [-3.18, -5.18, 12.38], [-3.18, -7.14, 12.38], [-4.77, -7.77, 13.3], [-1.59, 0.64, 13.3], [-4.77, -5.18, 15.13], [-4.77, -7.14, 15.13], [-3.18, 2.59, 16.05], [-3.18, 0.64, 16.05], [-3.18, -5.18, 17.89], [-3.18, -7.14, 17.89], [-4.77, -7.77, 18.81], [-1.59, 0.64, 18.81], [-4.77, -5.17, 20.66], [-4.77, -7.13, 20.64], [-3.19, 2.58, 21.51], [-3.17, 0.64, 21.53], [-3.16, -5.13, 23.52], [-3.18, -7.1, 23.42], [-4.77, -7.89, 24.06], [-1.6, 0.65, 24.24], [-6.37, -0.17, 7.16], [-6.36, -1.96, 6.9], [-7.95, -2.58, 7.7], [-7.96, -4.52, 7.77], [-7.96, -0.02, 9.67], [-7.96, -1.96, 9.62], [-3.18, -7.76, 10.53], [-3.18, -9.72, 10.54], [-6.36, -0.0, 12.38], [-6.36, -1.95, 12.38], [-7.96, -2.59, 13.3], [-7.96, -4.54, 13.3], [-7.96, -0.0, 15.13], [-7.96, -1.95, 15.13], [-3.18, -7.77, 16.05], [-3.18, -9.73, 16.05], [-6.36, -0.0, 17.89], [-6.36, -1.95, 17.89], [-7.96, -2.59, 18.81], [-7.96, -4.54, 18.81], [-1.6, -5.17, 20.65], [-7.96, -1.95, 20.65], [-3.18, -7.78, 21.52], [-3.18, -9.72, 21.55], [-6.4, 0.02, 23.47], [-6.38, -1.94, 23.41], [-7.96, -2.75, 24.06], [-7.97, -4.55, 24.3], [-2.31, -2.07, 54.57], [-3.05, 0.26, 53.37], [-2.8, -5.93, 53.19], [-3.37, -3.37, 52.06], [-3.18, -9.62, 51.78], [-6.97, 1.95, 51.02], [-6.8, -4.32, 50.75], [-4.18, -4.36, 49.63], [-0.79, -0.23, 49.47], [-4.71, -8.23, 48.28], [-7.42, 1.38, 47.27], [-1.8, -1.43, 46.07], [-4.77, -5.08, 45.9], [-2.15, -5.11, 44.8], [-5.18, 4.15, 44.53], [-2.56, -2.4, 43.74], [-5.59, -6.09, 43.48], [-2.98, -6.12, 42.37], [-5.94, 3.2, 42.2], [-3.49, -9.98, 41.0], [-3.03, -2.97, 40.0], [-3.77, -0.6, 38.79], [-3.55, -6.83, 38.62], [-4.11, -4.27, 37.52], [-0.78, -0.2, 37.25], [-1.34, -4.15, 36.46], [-4.37, -7.85, 36.2], [-4.94, -5.29, 35.09], [-1.54, -1.15, 34.92], [-2.28, 1.22, 33.72], [-1.81, -4.72, 32.72], [-2.57, -2.37, 31.52], [-5.45, -5.94, 31.54], [-2.94, -5.99, 30.31], [-5.97, 3.22, 30.15], [-3.38, -3.38, 29.19], [-3.16, -9.56, 28.98], [-3.8, -7.07, 27.84], [-6.82, 2.24, 27.89], [-1.21, -0.76, 26.38], [-5.5, 0.52, 54.57], [-6.24, 2.85, 53.37], [-5.99, -3.33, 53.19], [-6.56, -0.78, 52.06], [-6.36, -7.03, 51.78], [-3.78, -0.64, 51.02], [-3.62, -6.91, 50.75], [-7.36, -1.76, 49.63], [-3.97, 2.36, 49.47], [-7.89, -5.63, 48.28], [-4.24, -1.21, 47.27], [-4.99, 1.16, 46.07], [-7.95, -2.48, 45.9], [-5.33, -2.52, 44.8], [-1.99, 1.56, 44.53], [-5.74, 0.2, 43.74], [-8.77, -3.5, 43.48], [-6.16, -3.53, 42.37], [-2.75, 0.61, 42.2], [-6.67, -7.39, 41.0], [-6.21, -0.38, 40.0], [-6.95, 1.99, 38.79], [-6.73, -4.24, 38.62], [-7.3, -1.68, 37.52], [-3.96, 2.39, 37.25], [-4.53, -1.56, 36.46], [-7.56, -5.25, 36.2], [-8.13, -2.69, 35.09], [-4.72, 1.44, 34.92], [-5.46, 3.81, 33.72], [-4.99, -2.13, 32.72], [-5.72, 0.24, 31.43], [-8.74, -3.45, 31.35], [-6.1, -3.43, 30.27], [-2.83, 0.54, 29.91], [-6.57, -0.83, 29.18], [-6.37, -6.96, 29.16], [-6.93, -4.49, 27.85], [-3.66, -0.27, 27.54], [-4.28, 2.32, 26.79]], "largest_force_eV_per_A": 0.041}, "run_times": ["structure search with the learned potential PET-MAD and D3 (220 atoms): 315 s on 16 vCPUs (Intel Xeon).", "r²SCAN+rVV10 potentials and edges of a bulk crystal in our DFT code, 2 runs (4 to 10 atoms): 6 s each on 16 vCPUs (AMD EPYC, Intel Xeon).", "HSE06 band edges of a bulk crystal in our DFT code, 2 runs (4 to 10 atoms): 9 to 19 s each on 16 vCPUs (AMD EPYC, Intel Xeon).", "r²SCAN+rVV10 relaxation of a slab in our DFT code, 3 runs (80 to 220 atoms): 80 to 1,082 s each on 16 vCPUs (AMD EPYC).", "r²SCAN+rVV10 single point of a slab in our DFT code, 3 runs (80 to 220 atoms): 71 to 537 s each on 16 vCPUs (AMD EPYC)."]}